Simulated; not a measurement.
{"formula": "AuNbF10", "space_group": "P-1", "property": "Bader charges", "method": {"name": "r²SCAN+rVV10, with Bader's analysis of the density", "program": "our DFT code", "known_error": "In our tests on over 100 crystals, our DFT code's and VASP's mean charges of an element differed by 0.01 e in the median, and by about 0.3 e at most, in perchlorates, where our DFT code's match a calculation with all the electrons."}, "notes": ["Sites are numbered by element in the order of the structure's list, and are given only where an element's atoms differ by 0.05 e or more.", "A Bader charge is not an oxidation state: in a salt it's usually smaller, and in an alloy it also counts how the atoms share the space.", "Our own script averages the atoms' charges, and gives any maximum of the density on a bond between two like atoms of a non-metal or metalloid to those atoms.", "The values leave out spin–orbit coupling.", "The remaining notes are on the crystal's structure and ground state.", "In our tests on compounds of Rh, Ir, Pd, Pt or Au with oxygen or a halogen, the gap in r²SCAN+rVV10 was typically 30 to 50% narrower than HSE06's, which may itself be too wide."], "values": {"mean_charges_e": {"Au": 2.22, "Nb": 3.11, "F": -0.53}, "charges_of_unlike_sites_e": {"F1": -0.56, "F2": -0.47, "F3": -0.53, "F4": -0.59, "F5": -0.46, "F6": -0.42, "F7": -0.58, "F8": -0.58, "F9": -0.57, "F10": -0.56}, "mean_basin_volumes_Å3": {"Au": 11.3, "Nb": 9.0, "F": 14.5}}, "structure": {"cell": {"a": 5.687, "b": 6.938, "c": 9.418, "alpha": 85.34, "beta": 71.9, "gamma": 77.2}, "sites": [["Au", "2i", 0.0396, 0.2302, 0.3012], ["Nb", "2i", 0.3243, 0.1416, 0.7724], ["F", "2i", -0.0035, 0.2581, 0.859], ["F", "2i", 0.0906, 0.6858, 0.4976], ["F", "2i", 0.1696, 0.136, 0.1007], ["F", "2i", 0.1755, 0.9662, 0.6502], ["F", "2i", 0.218, 0.5814, 0.7481], ["F", "2i", 0.2504, 0.4133, 0.2585], ["F", "2i", 0.3007, 0.0291, 0.3534], ["F", "2i", 0.343, 0.9037, 0.8737], ["F", "2i", 0.3901, 0.2429, 0.5808], ["F", "2i", 0.5001, 0.7285, 0.1502]], "relaxed_in": "r²SCAN+rVV10", "starting_structure": "a guess, made by putting other elements into another crystal's structure, and relaxing or resizing it with learned potentials"}, "ground_state": {"method": "r²SCAN+rVV10", "program": "our DFT code", "energy_above_hull_meV_per_atom": 0, "magnetic_order": "none"}, "notes_on_the_results": {"notes": ["The basins leave out 4% of the cell, where the density is under 0.001 electrons per bohr³."]}, "run_times": {"this_property": ["Our DFT code, r²SCAN+rVV10 single point with Bader charges (24 atoms, 140 k-points): 24 s on 16 vCPUs (AMD EPYC)."]}}